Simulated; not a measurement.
{"formula": "CoTaS4", "space_group": "Pmn2_1", "property": "effective masses", "method": {"name": "r²SCAN+rVV10 without spin–orbit coupling or phonons, as the bare bands' conductivity masses, averaged over each edge's carriers at 300 K", "program": "The DFT code and BoltzTraP2 26.3.1", "known_error": "We have no test on the edges of a gap that may lie between d levels, whose masses depend strongly on the functional."}, "notes": ["The layers lie in the ab plane.", "A carrier's mass is the harmonic mean over directions.", "The distance to the next band is the least at one k-point, among the states within 0.1 eV of the edge.", "Coordinates of k are in the reciprocal axes of the conventional cell."], "caution": "Some of these results are doubtful; see the notes after them.", "values": {"electron_mass_mₑ": 1.1, "electron_masses_by_direction_mₑ": {"along a": 0.44, "along c": 2.9, "along b": 7.9}, "electron_mass_within_layers_mₑ": 0.83, "electron_density_of_states_mass_mₑ": 1.6, "effective_density_of_conduction_states_at_300_K_per_cm3": 5e+19, "conduction_bottom_at": "Γ", "distance_to_the_next_conduction_band_eV": 0.0, "hole_mass_mₑ": 1.5, "hole_masses_by_direction_mₑ": {"along a": 1.2, "along b": 1.3, "along c": 2.3}, "hole_mass_within_layers_mₑ": 1.2, "hole_density_of_states_mass_mₑ": 2.1, "effective_density_of_valence_states_at_300_K_per_cm3": 7.6e+19, "valence_top_at": "near k = (0.03, 0.5, 0)", "distance_to_the_next_valence_band_eV": 0.01}, "structure": {"cell": {"a": 3.354, "b": 11.272, "c": 11.67}, "sites": [["Co", "2a", 0, 0.03, 0], ["Co", "2a", 0, 0.2285, 0.494], ["Ta", "2a", 0, 0.5557, 0.9906], ["Ta", "2a", 0, 0.7549, 0.503], ["S", "2a", 0, 0.0558, 0.4016], ["S", "2a", 0, 0.181, 0.8676], ["S", "2a", 0, 0.3563, 0.1136], ["S", "2a", 0, 0.3797, 0.6258], ["S", "2a", 0, 0.555, 0.3807], ["S", "2a", 0, 0.7139, 0.8671], ["S", "2a", 0, 0.8574, 0.0923], ["S", "2a", 0, 0.9127, 0.6273]], "relaxed_in": "r²SCAN+rVV10", "starting_structure": "a guess, made by putting other elements into another crystal's structure, and relaxing or resizing it with learned potentials"}, "ground_state": {"method": "r²SCAN+rVV10", "program": "dft", "energy_above_hull_meV_per_atom": 0, "magnetic_order": "none"}, "notes_on_the_results": {"notes": ["The gap of these bands, 0.20 eV, is well under HSE06's with spin–orbit coupling, 0.41, but HSE06 can overstate the gaps of such compounds, so either may be the nearer.", "The remaining notes are on the crystal's structure and ground state.", "In r²SCAN+rVV10, a gap as narrow as this crystal's is often half the real one, or less."]}, "run_times": {"this_property": ["r²SCAN+rVV10 single point with band energies, 5 runs (24 atoms, 48 k-points): from 17 s (bands at 32 k-points) to 2.0 min (bands at 320 k-points) on 16 vCPUs (AMD EPYC), summing to 6.1 min.", "r²SCAN+rVV10 single point with band energies (24 atoms, 48 k-points, bands at 1 k-point): 37 s on 4 vCPUs (AMD EPYC).", "BoltzTraP2, band interpolation and Boltzmann transport (24 atoms, 10 bands, 367 irreducible k-points): 3 s on 4 vCPUs (AMD EPYC).", "Together these used 1.7 vCPU-hours."]}}